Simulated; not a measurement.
{"material": "P2/c InTaO₄(010) on Pca2₁ ZrO₂(100)", "family": "junctions of semiconductors and insulators", "design": {"substrate": "ZrO2 Pca2_1", "film": "InTaO4", "fit": 1}, "method": "One abrupt interface between two stoichiometric slabs in vacuum, at 0 K, with the film strained to the substrate. Indices are on the axes of each space group's standard setting. Each crystal was relaxed beforehand in r²SCAN+rVV10 in VASP. The learned potential PET-MAD ranked its faces and endings, and with D3 chose the arrangement, and but for magnetic metals and some other magnets set the film's thinning and inner displacements and each slab's far face, which DFT holds as they are. r²SCAN+rVV10 in our DFT code (PAW, 480 eV, dipole correction) relaxed up to 6 Å on each side of the interface, and the same atoms of each slab alone, for up to three pairs of endings. The values are those of the pair with the highest work of separation less the cost of its two cuts, which is the potential's less what the bare slabs gain in DFT. Band edges are those of the unstrained bulk crystals in HSE06, plus any spin–orbit shift from r²SCAN in VASP, lined up by the atoms' potentials in each slab's middle, and followed to the interface along any field there.", "check_against_measurements": {"summary": "The valence offsets were compared with published measurements on 103 pairs, whatever face was measured, and the conduction offsets on 40, many of them derived from measured gaps. They were 0.91 and 0.93 eV off (root mean square). Half of the valence offsets were within 0.38 eV, but 19 missed by over 1 eV, and the worst by 3.9 eV. Sorted afterwards, those with a face that is said to be made neutral by a partly filled plane, or with a warning of a field, did no better than predicting no change, and those with a gap of over 6 eV were about 1.2 eV off. The work and the dipole are unchecked. About a fifth of the library was added after this comparison: most of its magnets, ordered alloys and semimetals, every crystal of over 24 atoms, and those with Pr, Nd or a noble gas.", "properties": {"valence offset": {"bar": "missed, with a mean error in a change of 0.92 eV, against a bar of 0.35 and 1.76 for predicting no change", "least_change_taken_as_resolved": "0.95 eV"}, "conduction offset": {"bar": "missed, with a mean error in a change of 0.70 eV, against a bar of 0.35 and 1.42 for predicting no change", "least_change_taken_as_resolved": "0.95 eV"}}}, "warnings": ["Nothing tests how far the two crystals would react in time, or whether this interface could be grown. Other faces, endings or oxygen contents can give very different values."], "caution": "Some of these results are doubtful; see the notes after them.", "substrate": {"formula": "ZrO2", "space_group": "Pca2_1", "lattice_lengths_A": [5.272, 5.064, 5.085], "face": "(100)", "cells_in_the_ending": 1, "outer_planes_before_relaxing": "O, O at 0.5 Å, Zr at 1.1 Å, Zr at 1.4 Å (the cut goes through a plane of O₂, and leaves it partly filled, with O)", "on_the_relaxed_bare_face": "each element's outermost atom lies at a depth of 0.0 Å for O and 0.9 Å for Zr", "hse06_gap_eV": 5.5, "r2scan_rvv10_gap_without_spin_orbit_coupling_eV": 4.39, "spin_orbit_coupling_included": true, "bare_ionisation_energy_eV": 8.54, "bare_electron_affinity_eV": 3.04}, "film": {"formula": "InTaO4", "space_group": "P2/c", "lattice_lengths_A": [4.837, 5.782, 5.162], "face": "(010)", "cells_in_the_ending": 1, "outer_planes_before_relaxing": "O₂, In at 0.3 Å, Ta at 1.2 Å, O₂ at 1.6 Å", "on_the_relaxed_bare_face": "each element's outermost atom lies at a depth of 0.0 Å for O, 0.5 Å for In and 1.1 Å for Ta", "note": "The lattice lengths are the unstrained crystal's, and the bare levels the strained film's.", "hse06_gap_eV": 5.36, "r2scan_rvv10_gap_without_spin_orbit_coupling_eV": 4.31, "spin_orbit_coupling_included": true, "bare_ionisation_energy_eV": 8.15, "bare_electron_affinity_eV": 2.79}, "fit": "1 cell of InTaO₄(010) on 1 of ZrO₂(100), with [100] along [010], in 25.8 Å² and 90 atoms; the film is strained by +4.9% and −1.7% in the plane and −1.8% along its normal", "values": {"valence_offset_eV": -0.28, "conduction_offset_eV": -0.42, "work_of_separation_J_per_m2": 2.58, "shortest_distance_across_A": 2.15, "interface_dipole_eV": -0.66, "alignment": "staggered (type II), with the lower conduction edge in InTaO₄ and the higher valence edge in ZrO₂"}, "standard_errors": {}, "definitions": {"valence_offset_eV": "The film's valence edge less the substrate's.", "conduction_offset_eV": "The film's conduction edge less the substrate's.", "work_of_separation_J_per_m2": "The energy to part the interface into two relaxed slabs, with the film still strained.", "shortest_distance_across_A": "The shortest distance between an atom of the substrate and one of the film.", "interface_dipole_eV": "How far joining raises the film's levels against the substrate's, from where a common vacuum level puts them."}, "search": ["the learned potential PET-MAD, with D3's dispersion, relaxed 32 placings, and has a work of separation of 2.54 J/m² for this one", "ZrO₂ ends, before relaxing and in one cell of its face, in O, O at 0.5 Å, Zr at 1.1 Å, Zr at 1.4 Å (the cut goes through a plane of O₂, and leaves it partly filled, with O)", "InTaO₄ ends, before relaxing and in one cell of its face, in O₂, In at 0.3 Å, Ta at 1.2 Å, O₂ at 1.6 Å"], "other_endings": [], "bonding": "shortest distance across 2.15 Å (In–O, the film's atom first); contacts within 1.17 times their covalent radii and 0.7 Å of both atoms' shortest: In–O 7.8 per nm² at 2.15–2.18 Å, O–Zr 11.6 per nm² at 2.33–2.80 Å", "structure": {"cell_A": [[5.064, 0.0, 0.0], [0.0, 5.085, 0.0], [0.0, 0.0, 53.76]], "symbols": "O O Zr Zr O O O O Zr Zr O O O O Zr Zr O O O O Zr Zr O O O O Zr Zr O O O O Zr Zr O O O O Zr Zr O O O O In Ta O O O O Ta In O O O O In Ta O O O O Ta In O O O O In Ta O O O O Ta In O O O O In Ta O O O O Ta In O O", "substrate_atoms": 42, "positions_from_the_learned_potential_A": [[0.03, 3.84, 6.76], [2.51, 1.14, 6.95], [1.22, 2.55, 7.71], [3.83, 5.04, 7.87], [2.74, 3.48, 8.57], [0.1, 1.27, 8.83], [0.11, 3.8, 9.36], [2.77, 0.86, 9.69], [3.85, 2.54, 10.31], [1.19, 5.06, 10.6], [2.21, 3.31, 11.19], [4.89, 1.26, 11.61], [4.88, 3.8, 11.93], [2.17, 0.71, 12.41], [1.18, 2.55, 12.94], [3.88, 0.01, 13.27], [2.89, 3.25, 13.8], [0.19, 1.27, 14.33], [0.19, 3.81, 14.51], [2.89, 0.71, 15.04], [3.88, 2.55, 15.58], [1.18, 0.01, 15.9], [2.17, 3.25, 16.44], [4.87, 1.27, 16.97], [4.87, 3.81, 17.15], [2.17, 0.71, 17.68], [1.18, 2.55, 18.21], [3.88, 0.01, 18.54], [2.89, 3.25, 19.07], [0.19, 1.26, 19.56], [0.18, 3.81, 19.83], [2.87, 0.74, 20.3], [3.89, 2.53, 20.87], [1.19, 5.08, 21.17], [2.22, 3.3, 21.73], [4.92, 1.25, 22.14], [4.92, 3.82, 22.58], [2.24, 0.78, 22.95], [1.24, 2.51, 23.5], [3.86, 0.01, 23.87], [2.77, 3.38, 24.46], [4.98, 1.52, 24.68], [0.05, 1.5, 46.99], [2.48, 3.43, 47.0], [3.8, 5.0, 46.45], [1.26, 2.47, 45.93], [0.19, 4.03, 45.39], [2.35, 0.91, 45.4], [2.34, 3.42, 44.26], [0.21, 1.52, 44.26], [1.27, 5.01, 43.78], [3.8, 2.47, 43.06], [2.59, 0.7, 42.66], [5.03, 4.23, 42.66], [5.02, 1.7, 41.35], [2.59, 3.24, 41.35], [3.8, 5.01, 40.97], [1.27, 2.47, 40.21], [0.21, 4.08, 39.75], [2.33, 0.86, 39.75], [2.33, 3.4, 38.6], [0.21, 1.54, 38.6], [1.27, 5.01, 38.15], [3.8, 2.47, 37.38], [2.59, 0.7, 37.01], [5.02, 4.24, 37.01], [5.02, 1.7, 35.67], [2.59, 3.24, 35.67], [3.8, 5.01, 35.3], [1.27, 2.47, 34.53], [0.21, 4.08, 34.08], [2.33, 0.86, 34.08], [2.33, 3.4, 32.93], [0.21, 1.54, 32.93], [1.27, 5.01, 32.47], [3.8, 2.47, 31.7], [2.59, 0.7, 31.33], [5.02, 4.24, 31.33], [5.02, 1.69, 30.03], [2.58, 3.25, 30.02], [3.81, 5.01, 29.63], [1.27, 2.46, 28.9], [0.17, 4.04, 28.37], [2.34, 0.87, 28.43], [2.33, 3.44, 27.31], [0.21, 1.48, 27.34], [1.28, 5.02, 26.77], [3.82, 2.51, 26.17], [2.62, 0.72, 25.7], [0.11, 4.13, 25.53]], "relaxed_positions_A": [[0.03, 3.84, 6.76], [2.51, 1.14, 6.95], [1.22, 2.55, 7.71], [3.83, 5.04, 7.87], [2.74, 3.48, 8.57], [0.1, 1.27, 8.83], [0.11, 3.8, 9.36], [2.77, 0.86, 9.69], [3.85, 2.54, 10.31], [1.19, 5.06, 10.6], [2.21, 3.31, 11.19], [4.89, 1.26, 11.61], [4.88, 3.8, 11.93], [2.17, 0.71, 12.41], [1.18, 2.55, 12.94], [3.88, 0.01, 13.27], [2.89, 3.25, 13.8], [0.19, 1.27, 14.33], [0.19, 3.81, 14.51], [2.89, 0.71, 15.04], [3.88, 2.55, 15.58], [1.18, 0.01, 15.9], [2.17, 3.25, 16.44], [4.87, 1.27, 16.97], [4.87, 3.81, 17.15], [2.17, 0.71, 17.68], [1.18, 2.55, 18.21], [3.88, 0.01, 18.54], [2.89, 3.25, 19.07], [0.19, 1.26, 19.57], [0.18, 3.81, 19.84], [2.87, 0.74, 20.3], [3.89, 2.53, 20.87], [1.2, 5.09, 21.17], [2.23, 3.3, 21.73], [4.92, 1.26, 22.14], [4.92, 3.83, 22.58], [2.24, 0.78, 22.95], [1.23, 2.52, 23.51], [3.86, 0.01, 23.87], [2.78, 3.38, 24.46], [4.99, 1.5, 24.68], [0.05, 1.5, 47.0], [2.48, 3.44, 47.01], [3.8, 5.01, 46.46], [1.26, 2.47, 45.94], [0.19, 4.04, 45.4], [2.35, 0.91, 45.41], [2.34, 3.43, 44.27], [0.21, 1.52, 44.27], [1.27, 5.02, 43.79], [3.8, 2.48, 43.07], [2.59, 0.71, 42.67], [5.03, 4.24, 42.67], [5.02, 1.7, 41.36], [2.59, 3.25, 41.36], [3.8, 5.02, 40.98], [1.27, 2.48, 40.22], [0.21, 4.08, 39.76], [2.33, 0.87, 39.76], [2.33, 3.41, 38.61], [0.21, 1.54, 38.61], [1.27, 5.02, 38.16], [3.8, 2.48, 37.39], [2.58, 0.7, 37.02], [5.02, 4.25, 37.02], [5.02, 1.7, 35.68], [2.59, 3.25, 35.68], [3.8, 5.02, 35.31], [1.27, 2.48, 34.54], [0.21, 4.08, 34.09], [2.33, 0.87, 34.09], [2.33, 3.41, 32.94], [0.21, 1.54, 32.94], [1.27, 5.02, 32.48], [3.8, 2.48, 31.72], [2.58, 0.7, 31.34], [5.02, 4.25, 31.34], [5.02, 1.7, 30.04], [2.58, 3.26, 30.03], [3.81, 5.02, 29.63], [1.27, 2.47, 28.91], [0.17, 4.04, 28.36], [2.34, 0.88, 28.43], [2.32, 3.44, 27.32], [0.2, 1.48, 27.35], [1.27, 5.03, 26.77], [3.82, 2.51, 26.17], [2.62, 0.72, 25.7], [0.13, 4.12, 25.52]], "largest_force_eV_per_A": 0.016}, "notes_on_the_results": {"warnings": ["ZrO₂'s bare levels, and so the dipole, are those of its partly filled plane, and may be far from a real surface's. So may the line-up, where the crystals hardly bond."]}, "run_times": ["structure search with the learned potential PET-MAD and D3 (90 atoms): 216 s on 16 vCPUs (AMD EPYC).", "r²SCAN+rVV10 potentials and edges of a bulk crystal in our DFT code, 2 runs (12 atoms): 5 to 8 s each on 16 vCPUs (AMD EPYC, Intel Xeon).", "HSE06 band edges of a bulk crystal in our DFT code, 2 runs (12 atoms): 8 s each on 16 vCPUs (AMD EPYC).", "r²SCAN+rVV10 relaxation of a slab in our DFT code, 3 runs (42 to 90 atoms): 24 to 86 s each on 16 vCPUs (AMD EPYC).", "r²SCAN+rVV10 single point of a slab in our DFT code, 3 runs (42 to 90 atoms): 13 to 47 s each on 16 vCPUs (AMD EPYC)."]}